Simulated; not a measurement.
{"material": "Immm Nb₃B₄(101) on Ia-3 Lu₂O₃(110)", "family": "metals on semiconductors and insulators", "design": {"substrate": "Lu2O3", "film": "Nb3B4", "fit": 1}, "method": "One abrupt interface between two stoichiometric slabs in vacuum, at 0 K, with the film strained to the substrate. Indices are on the axes of each space group's standard setting. Each crystal was relaxed beforehand in r²SCAN+rVV10 in VASP. The learned potential PET-MAD ranked its faces and endings, and with D3 chose the arrangement, and but for magnetic metals and some other magnets set the film's thinning and inner displacements and each slab's far face, which DFT holds as they are. r²SCAN+rVV10 in our DFT code (PAW, 480 eV, dipole correction) relaxed up to 6 Å on each side of the interface, and the same atoms of each slab alone, for up to three pairs of endings. The values are those of the pair with the highest work of separation less the cost of its two cuts, which is the potential's less what the bare slabs gain in DFT. Band edges are those of the unstrained bulk crystals in HSE06, plus any spin–orbit shift from r²SCAN in VASP, lined up by the atoms' potentials in each slab's middle, and followed to the interface along any field there.", "check_against_measurements": {"summary": "The barriers were compared with published measurements on 249 pairs, whatever face was measured and with a pair's two barriers related by its measured gap, and were 0.45 eV off for electrons and 0.53 for holes (root mean square), with the largest misses on wide gaps. Their differences between two substrates under one metal beat predicting none, though for electrons only narrowly without the gaps of over 5 eV, but those between two metals on one substrate didn't: they were 0.44 eV off against 0.38, though 70% of those measured at 0.2 eV or more had the right sign. The works were compared with those of 62 pairs, mostly from liquid drops on ceramics or glass and then raised by 28% (the median by which the solid metals' calculated surface energies exceed their liquids' measured surface tensions), and were 0.76 J/m² too high on average, most of all on nitrides, SiC and diamond, and their differences were worse than predicting none (1.04 against 0.54 J/m²). The dipole is unchecked. Where two metals' barriers were calculated to differ by 0.65 eV or more, the measured difference was typically a third of that, so a ranking of metals is the calculation's, and may not hold in real contacts. The 25 electron barriers that were calculated at 0.6 eV or less, with 1.5 eV or more for holes, were 0.5 eV too low on average. About a fifth of the library was added after this comparison: most of its magnets, ordered alloys and semimetals, every crystal of over 24 atoms, and those with Pr, Nd or a noble gas. Eleven electron barriers with those metals, seven of them Cr's, were then 0.77 eV off, or 0.43 without Cr on BN, which was 2.2 eV too low. Three more were stopped unfinished.", "properties": {"electron barrier": {"bar": "missed, with an error in a change of substrate of 0.63 eV, against a bar of 0.40 and 1.31 for predicting no change", "least_change_taken_as_resolved": "0.65 eV"}, "hole barrier": {"bar": "missed, with an error in a change of substrate of 0.80 eV, against a bar of 0.40 and 1.71 for predicting no change", "least_change_taken_as_resolved": "0.8 eV"}}, "failed": {"a barrier's change between two metals on one substrate": "an error of 0.44 eV, against a bar of 0.40 and 0.38 for predicting no change", "work of separation": "an error in a change of 1.04 J/m², against a bar of 0.45 and 0.54 for predicting no change"}}, "warnings": ["The 4f electrons of Lu are held in the core, as for a trivalent atom, by pslibrary's PAW files with an added f projector that was set by agreement with VASP.", "Only those faces of Lu₂O₃ that have small cells were tried, so it may have one of lower energy.", "Nothing tests how far the two crystals would react in time, or whether this interface could be grown. Other faces, endings or oxygen contents can give very different values."], "caution": "Some of these results are doubtful; see the notes after them.", "substrate": {"formula": "Lu2O3", "space_group": "Ia-3", "face": "(110)", "cells_in_the_ending": 1, "outer_planes_before_relaxing": "Lu₃O₃, LuO₃ at 0.4 Å, LuO₃ at 1.8 Å, Lu₃O₂ at 2.2 Å", "on_the_relaxed_bare_face": "each element's outermost atom lies at a depth of 0.0 Å for O and 0.1 Å for Lu", "hse06_gap_eV": 5.72, "r2scan_rvv10_gap_without_spin_orbit_coupling_eV": 4.64, "spin_orbit_coupling_included": true, "bare_ionisation_energy_eV": 6.0, "bare_electron_affinity_eV": 0.29}, "film": {"formula": "Nb3B4", "space_group": "Immm", "face": "(101)", "cells_in_the_ending": 1, "outer_planes_before_relaxing": "Nb, B at 0.4 Å, B at 0.8 Å, Nb at 1.1 Å", "on_the_relaxed_bare_face": "each element's outermost atom lies at a depth of 0.0 Å for Nb and 0.4 Å for B", "note": "The lattice lengths are the unstrained crystal's, and the bare levels the strained film's.", "bare_work_function_eV": 4.01}, "fit": "3 cells of Nb₃B₄(101) on 1 of Lu₂O₃(110), with [1-3-1] along [1-1-1], in 74.1 Å² and 184 atoms; the film is strained by +3.5% and +0.4% in the plane and −0.8% along its normal", "values": {"electron_barrier_eV": 1.94, "hole_barrier_eV": 3.77, "work_of_separation_J_per_m2": 2.2, "shortest_distance_across_A": 1.97, "interface_dipole_eV": 1.78}, "standard_errors": {}, "definitions": {"electron_barrier_eV": "The substrate's conduction edge less the Fermi level.", "hole_barrier_eV": "The Fermi level less the substrate's valence edge.", "work_of_separation_J_per_m2": "The energy to part the interface into two relaxed slabs, with the film still strained.", "shortest_distance_across_A": "The shortest distance between an atom of the substrate and one of the film.", "interface_dipole_eV": "How far joining raises the film's levels against the substrate's, from where a common vacuum level puts them."}, "search": ["the learned potential PET-MAD, with D3's dispersion, relaxed 120 placings of 6 pairs of endings, and has a work of separation of 2.38 J/m² for this one", "Lu₂O₃ ends, before relaxing and in one cell of its face, in Lu₃O₃, LuO₃ at 0.4 Å, LuO₃ at 1.8 Å, Lu₃O₂ at 2.2 Å", "Nb₃B₄ ends, before relaxing and in one cell of its face, in Nb, B at 0.4 Å, B at 0.8 Å, Nb at 1.1 Å"], "other_endings": ["in the same DFT with Lu₂O₃ ending in LuO₃, Lu₃O₂ at 0.4 Å, O at 0.6 Å, Lu₃O₃ at 2.0 Å, which ranks 0.08 J/m² behind: electron barrier 1.92 eV, hole barrier 3.80 eV, dipole +1.60 eV and work of separation 2.12 J/m², with a bare ionisation energy of 6.21 eV for Lu₂O₃ and Nb–O nearest across (its joined cell's furthest atom, of O, moved 0.33 Å)", "in the same DFT with Lu₂O₃ ending in LuO₃, Lu₃O₂ at 0.4 Å, O at 0.6 Å, Lu₃O₃ at 2.0 Å and Nb₃B₄ ending in B, Nb at 0.4 Å, B at 0.9 Å, Nb at 1.3 Å, which ranks 0.17 J/m² behind: electron barrier 2.19 eV, hole barrier 3.52 eV, dipole +1.71 eV and work of separation 2.02 J/m², with a bare ionisation energy of 6.21 eV for Lu₂O₃, a bare work function of 4.40 eV for Nb₃B₄ and Nb–O nearest across (its joined cell's furthest atom, of O, moved 0.60 Å)"], "bonding": "shortest distance across 1.97 Å (Nb–O, the film's atom first); contacts within 1.17 times their covalent radii and 0.7 Å of both atoms' shortest: Nb–O 4.0 per nm² at 1.97–2.08 Å, B–Lu 4.0 per nm² at 2.60–3.16 Å, Nb–Lu 2.7 per nm² at 3.31–3.58 Å", "structure": {"cell_A": [[8.868, 0.0, 0.0], [-2.956, 8.36, 0.0], [0.0, 0.0, 43.2]], "symbols": "O Lu O O Lu Lu O O Lu O Lu O O O Lu Lu O O O Lu O Lu O O Lu Lu O O Lu O Lu O O O Lu Lu O O O Lu O Lu O O Lu Lu O O Lu O Lu O O O Lu Lu O O O Lu O Lu O O Lu Lu O O Lu O Lu O O O Lu Lu O O O Lu O Lu O O Lu Lu O O Lu O Lu O O O Lu Lu O O O Lu B Nb B Nb B B Nb B Nb B Nb B B Nb B Nb B Nb B B Nb B Nb B Nb B B Nb B Nb B Nb B B Nb B Nb B Nb B B Nb B Nb B Nb B B Nb B Nb B Nb B B Nb B Nb B Nb B B Nb B Nb B Nb B B Nb B Nb B Nb B B Nb B Nb B Nb B B Nb", "substrate_atoms": 100, "positions_from_the_learned_potential_A": [[0.83, 4.13, 6.54], [4.18, 0.21, 6.77], [3.72, 2.29, 6.63], [6.44, 5.72, 6.77], [1.49, 2.15, 6.95], [4.46, 6.32, 6.98], [2.37, 6.75, 6.78], [8.2, 1.87, 7.13], [-1.2, 4.03, 7.13], [2.19, 0.01, 7.17], [1.67, 5.17, 8.22], [5.08, 7.59, 8.5], [5.08, 0.77, 8.55], [3.91, 5.05, 8.53], [4.25, 2.89, 8.63], [-1.66, 7.02, 8.54], [6.37, 3.28, 8.79], [2.0, 3.0, 8.83], [-0.44, 5.22, 8.78], [7.23, 1.23, 8.89], [-0.72, 8.26, 10.15], [4.23, 6.41, 10.27], [1.97, 6.21, 10.22], [-0.43, 2.23, 10.42], [-1.47, 4.19, 10.49], [1.47, 8.36, 10.5], [6.36, 6.13, 10.56], [3.94, 2.16, 10.72], [1.69, 1.96, 10.72], [6.63, 0.07, 10.83], [-1.28, 7.18, 12.08], [6.36, 3.13, 12.15], [3.93, 5.41, 12.16], [-0.45, 5.08, 12.24], [1.67, 5.5, 12.32], [7.59, 1.32, 12.32], [1.98, 3.36, 12.39], [0.83, 7.59, 12.47], [0.83, 0.77, 12.48], [4.24, 3.27, 12.56], [3.79, 8.36, 13.81], [7.19, 4.32, 13.89], [-2.25, 6.5, 13.89], [3.66, 1.77, 14.04], [4.43, 6.27, 14.13], [1.48, 2.09, 14.13], [-0.7, 2.41, 14.21], [2.25, 6.04, 14.36], [1.67, 8.22, 14.37], [5.08, 4.18, 14.45], [7.59, 0.91, 15.7], [2.12, 3.41, 15.77], [-0.83, 4.95, 15.78], [0.97, 0.82, 15.86], [-1.67, 7.04, 15.94], [4.24, 2.86, 15.94], [0.45, 7.46, 16.01], [4.94, 7.13, 16.09], [5.46, 1.05, 16.1], [1.28, 5.36, 16.18], [5.21, 4.09, 17.43], [1.28, 2.23, 17.51], [7.9, 2.05, 17.51], [2.51, 6.41, 17.66], [4.43, -0.0, 17.75], [-1.48, 4.18, 17.75], [3.4, 1.95, 17.83], [-1.98, 6.31, 17.98], [4.63, 6.13, 17.99], [0.7, 4.27, 18.07], [4.63, 3.01, 19.35], [0.44, 7.27, 19.42], [0.97, 1.14, 19.39], [5.46, 0.9, 19.5], [7.56, 1.31, 19.54], [1.7, 5.48, 19.54], [4.93, 7.51, 19.74], [6.76, 3.45, 19.73], [3.84, 4.97, 19.82], [-1.68, 7.39, 19.83], [0.85, 4.12, 21.03], [4.24, 0.1, 21.14], [3.59, 2.31, 21.14], [6.61, 6.01, 21.47], [1.42, 2.0, 21.32], [4.44, 6.3, 21.51], [2.26, 6.56, 21.48], [8.13, 1.82, 21.58], [-1.33, 4.07, 21.65], [-0.8, 8.33, 21.79], [1.6, 5.01, 22.84], [5.23, 7.72, 23.31], [5.04, 0.7, 23.01], [3.78, 4.96, 23.27], [4.19, 2.69, 23.21], [-1.46, 7.02, 23.32], [6.19, 3.23, 22.98], [1.81, 2.79, 23.32], [-0.33, 5.3, 23.38], [7.0, 1.28, 23.3], [3.84, 2.86, 36.66], [1.5, 2.42, 36.32], [1.06, 4.82, 35.9], [-1.06, 6.32, 35.61], [3.48, 3.11, 35.02], [2.05, 4.11, 34.65], [-0.3, 3.69, 34.36], [4.57, 2.34, 33.82], [2.1, 2.0, 33.38], [1.58, 4.46, 32.95], [-0.49, 5.92, 32.44], [4.08, 2.68, 32.07], [2.64, 3.71, 31.66], [0.31, 3.27, 31.3], [7.09, 4.72, 30.75], [2.65, 1.6, 30.35], [2.16, 4.05, 29.94], [0.09, 5.51, 29.38], [4.64, 2.27, 29.04], [3.19, 3.31, 28.65], [0.86, 2.88, 28.23], [-1.16, 4.32, 27.74], [3.23, 1.17, 27.3], [2.71, 3.66, 26.91], [0.62, 5.11, 26.22], [7.15, 4.68, 26.13], [3.79, 2.89, 25.75], [1.54, 2.4, 25.21], [1.87, 0.07, 36.66], [5.44, 7.99, 36.32], [7.96, 2.03, 35.9], [5.84, 3.53, 35.61], [1.51, 0.32, 35.02], [0.08, 1.33, 34.65], [6.6, 0.91, 34.36], [-0.36, 7.91, 33.82], [6.04, 7.57, 33.38], [-0.39, 1.67, 32.95], [6.4, 3.13, 32.44], [-0.84, 8.26, 32.07], [0.67, 0.92, 31.66], [7.21, 0.48, 31.3], [5.12, 1.94, 30.75], [-2.27, 7.18, 30.36], [0.19, 1.26, 29.95], [6.98, 2.72, 29.39], [-0.28, 7.85, 29.04], [1.23, 0.52, 28.65], [7.75, 0.08, 28.26], [5.72, 1.52, 27.72], [-1.68, 6.76, 27.33], [0.74, 0.85, 26.92], [7.56, 2.33, 26.35], [5.2, 1.92, 26.07], [1.78, 0.09, 25.67], [5.43, 7.92, 25.32], [5.81, 5.64, 36.66], [3.47, 5.2, 36.32], [3.04, 7.6, 35.9], [3.86, 0.74, 35.61], [5.45, 5.89, 35.02], [4.02, 6.9, 34.65], [1.67, 6.48, 34.36], [6.54, 5.12, 33.82], [4.07, 4.78, 33.38], [3.55, 7.24, 32.95], [4.43, 0.34, 32.44], [6.05, 5.47, 32.07], [4.61, 6.49, 31.66], [2.28, 6.06, 31.3], [0.19, 7.51, 30.75], [4.62, 4.39, 30.36], [4.12, 6.83, 29.95], [2.05, 8.29, 29.38], [6.62, 5.07, 29.06], [5.17, 6.09, 28.67], [2.82, 5.67, 28.23], [0.79, 7.08, 27.68], [5.23, 3.98, 27.34], [4.69, 6.42, 26.97], [2.62, 7.9, 26.29], [0.24, 7.48, 26.04], [5.8, 5.68, 25.76], [3.64, 5.16, 25.24]], "relaxed_positions_A": [[0.83, 4.13, 6.54], [4.18, 0.21, 6.77], [3.72, 2.29, 6.63], [6.44, 5.72, 6.77], [1.49, 2.15, 6.95], [4.46, 6.32, 6.98], [2.37, 6.75, 6.78], [8.2, 1.87, 7.13], [-1.2, 4.03, 7.13], [2.19, 0.01, 7.17], [1.67, 5.17, 8.22], [5.08, 7.59, 8.5], [5.08, 0.77, 8.55], [3.91, 5.05, 8.53], [4.25, 2.89, 8.63], [-1.66, 7.02, 8.54], [6.37, 3.28, 8.79], [2.0, 3.0, 8.83], [-0.44, 5.22, 8.78], [7.23, 1.23, 8.89], [-0.72, 8.26, 10.15], [4.23, 6.41, 10.27], [1.97, 6.21, 10.22], [-0.43, 2.23, 10.42], [-1.47, 4.19, 10.49], [1.47, 8.36, 10.5], [6.36, 6.13, 10.56], [3.94, 2.16, 10.72], [1.69, 1.96, 10.72], [6.63, 0.07, 10.83], [-1.28, 7.18, 12.08], [6.36, 3.13, 12.15], [3.93, 5.41, 12.16], [-0.45, 5.08, 12.24], [1.67, 5.5, 12.32], [7.59, 1.32, 12.32], [1.98, 3.36, 12.39], [0.83, 7.59, 12.47], [0.83, 0.77, 12.48], [4.24, 3.27, 12.56], [3.79, 8.36, 13.81], [7.19, 4.32, 13.89], [-2.25, 6.5, 13.89], [3.66, 1.77, 14.04], [4.43, 6.27, 14.13], [1.48, 2.09, 14.13], [-0.7, 2.41, 14.21], [2.25, 6.04, 14.36], [1.67, 8.22, 14.37], [5.08, 4.18, 14.45], [7.59, 0.91, 15.7], [2.12, 3.41, 15.77], [-0.83, 4.95, 15.78], [0.97, 0.82, 15.86], [-1.67, 7.04, 15.94], [4.24, 2.86, 15.94], [0.45, 7.46, 16.01], [4.94, 7.13, 16.09], [5.46, 1.05, 16.1], [1.28, 5.36, 16.18], [5.21, 4.09, 17.43], [1.28, 2.23, 17.51], [7.9, 2.05, 17.51], [2.51, 6.41, 17.66], [4.43, 0.0, 17.75], [-1.48, 4.18, 17.75], [3.4, 1.95, 17.83], [-1.98, 6.31, 17.98], [4.63, 6.13, 17.99], [0.7, 4.27, 18.07], [4.64, 3.01, 19.33], [0.44, 7.28, 19.37], [0.96, 1.16, 19.36], [5.46, 0.9, 19.46], [7.57, 1.31, 19.53], [1.71, 5.5, 19.53], [4.92, 7.52, 19.69], [6.76, 3.44, 19.69], [3.84, 4.98, 19.77], [-1.7, 7.42, 19.81], [0.88, 4.12, 20.99], [4.23, 0.11, 21.1], [3.59, 2.29, 21.08], [6.57, 6.0, 21.37], [1.44, 2.02, 21.29], [4.43, 6.3, 21.49], [2.26, 6.57, 21.42], [8.15, 1.85, 21.53], [-1.31, 4.08, 21.61], [-0.82, 8.33, 21.7], [1.6, 5.02, 22.79], [5.2, 7.73, 23.2], [5.07, 0.74, 22.91], [3.78, 4.95, 23.17], [4.22, 2.71, 23.12], [-1.5, 7.02, 23.2], [6.2, 3.23, 22.9], [1.86, 2.82, 23.25], [-0.36, 5.33, 23.19], [7.0, 1.31, 23.23], [3.87, 2.86, 36.61], [1.53, 2.42, 36.27], [1.09, 4.82, 35.86], [-1.03, 6.32, 35.56], [3.51, 3.11, 34.97], [2.08, 4.11, 34.6], [-0.27, 3.69, 34.31], [4.6, 2.34, 33.77], [2.13, 2.0, 33.33], [1.61, 4.45, 32.9], [-0.46, 5.91, 32.39], [4.11, 2.68, 32.02], [2.67, 3.71, 31.61], [0.34, 3.27, 31.26], [7.11, 4.72, 30.71], [2.68, 1.6, 30.31], [2.19, 4.04, 29.9], [0.13, 5.5, 29.35], [4.68, 2.27, 28.99], [3.23, 3.3, 28.59], [0.9, 2.87, 28.19], [-1.14, 4.32, 27.7], [3.26, 1.17, 27.25], [2.74, 3.66, 26.85], [0.66, 5.11, 26.24], [7.2, 4.67, 26.07], [3.83, 2.89, 25.68], [1.58, 2.41, 25.17], [1.9, 0.07, 36.61], [5.47, 7.99, 36.27], [7.99, 2.03, 35.86], [5.86, 3.53, 35.56], [1.54, 0.32, 34.97], [0.11, 1.33, 34.6], [6.62, 0.9, 34.31], [-0.33, 7.91, 33.77], [6.07, 7.57, 33.33], [-0.36, 1.67, 32.9], [6.43, 3.13, 32.39], [-0.82, 8.26, 32.02], [0.7, 0.92, 31.61], [7.24, 0.48, 31.26], [5.14, 1.94, 30.71], [-2.24, 7.18, 30.31], [0.22, 1.26, 29.9], [7.02, 2.71, 29.35], [-0.24, 7.85, 28.99], [1.26, 0.51, 28.6], [7.78, 0.08, 28.21], [5.74, 1.52, 27.67], [-1.65, 6.76, 27.29], [0.77, 0.84, 26.86], [7.58, 2.33, 26.32], [5.23, 1.91, 26.01], [1.81, 0.09, 25.6], [5.43, 7.9, 25.26], [5.84, 5.64, 36.61], [3.5, 5.2, 36.27], [3.06, 7.6, 35.86], [3.89, 0.74, 35.56], [5.48, 5.89, 34.97], [4.05, 6.9, 34.6], [1.7, 6.48, 34.31], [6.57, 5.12, 33.77], [4.1, 4.78, 33.33], [3.58, 7.24, 32.9], [4.46, 0.34, 32.39], [6.08, 5.47, 32.02], [4.64, 6.49, 31.61], [2.31, 6.06, 31.26], [0.22, 7.51, 30.71], [4.65, 4.38, 30.31], [4.16, 6.83, 29.9], [2.09, 8.29, 29.34], [6.66, 5.06, 29.02], [5.2, 6.09, 28.62], [2.86, 5.65, 28.19], [0.82, 7.09, 27.65], [5.26, 3.98, 27.29], [4.73, 6.42, 26.91], [2.65, 7.89, 26.28], [0.27, 7.48, 26.0], [5.85, 5.68, 25.68], [3.69, 5.17, 25.18]], "largest_force_eV_per_A": 0.022}, "notes_on_the_results": {"known_limit": "Against measurements of liquid metals on crystals with a gap, this method's works of separation did worse than predicting no change. They are those of ideal, clean faces, and can be many times the measured ones, above all on diamond, SiC and nitrides. Where our DFT code holds a lanthanide's 4f shell in the core, it uses pslibrary's PAW files with an added f projector. That projector was set by agreement with VASP, so a repeat in VASP isn't wholly independent. "}, "run_times": ["structure search with the learned potential PET-MAD and D3 (184 atoms): 692 s on 16 vCPUs (Intel Xeon).", "r²SCAN+rVV10 potentials and edges of a bulk crystal in our DFT code (40 atoms): 13 s on 16 vCPUs (AMD EPYC).", "HSE06 band edges of a bulk crystal in our DFT code (40 atoms): 102 s on 60 vCPUs (AMD EPYC).", "r²SCAN+rVV10 relaxation of a slab in our DFT code, 5 runs (100 to 184 atoms): 140 to 3,323 s each on 16 vCPUs (AMD EPYC, Intel Xeon).", "r²SCAN+rVV10 single point of a slab in our DFT code, 5 runs (100 to 184 atoms): 204 to 3,933 s each on 16 vCPUs (AMD EPYC, Intel Xeon).", "r²SCAN+rVV10 relaxation of a slab in our DFT code, 2 runs (84 atoms): 69 to 71 s each on 16 vCPUs (Intel Xeon).", "r²SCAN+rVV10 single point of a slab in our DFT code, 2 runs (84 atoms): 92 to 142 s each on 16 vCPUs (Intel Xeon)."]}